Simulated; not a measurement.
{"material": "Fdd2 TiP₂S₆(100) on Cmcm Ta₃N₅(110)", "family": "junctions of semiconductors and insulators", "design": {"substrate": "Ta3N5", "film": "TiP2S6", "fit": 1}, "method": "One abrupt interface between two stoichiometric slabs in vacuum, at 0 K, with the film strained to the substrate. Indices are on the axes of each space group's standard setting. Each crystal was relaxed beforehand in r²SCAN+rVV10 in VASP. The learned potential PET-MAD ranked its faces and endings, and with D3 chose the arrangement, and but for magnetic metals and some other magnets set the film's thinning and inner displacements and each slab's far face, which DFT holds as they are. r²SCAN+rVV10 in our DFT code (PAW, 480 eV, dipole correction) relaxed up to 6 Å on each side of the interface, and the same atoms of each slab alone, for up to three pairs of endings. The values are those of the pair with the highest work of separation less the cost of its two cuts, which is the potential's less what the bare slabs gain in DFT. Band edges are those of the unstrained bulk crystals in HSE06, plus any spin–orbit shift from r²SCAN in VASP, lined up by the atoms' potentials in each slab's middle, and followed to the interface along any field there.", "check_against_measurements": {"summary": "The valence offsets were compared with published measurements on 103 pairs, whatever face was measured, and the conduction offsets on 40, many of them derived from measured gaps. They were 0.91 and 0.93 eV off (root mean square). Half of the valence offsets were within 0.38 eV, but 19 missed by over 1 eV, and the worst by 3.9 eV. Sorted afterwards, those with a face that is said to be made neutral by a partly filled plane, or with a warning of a field, did no better than predicting no change, and those with a gap of over 6 eV were about 1.2 eV off. The work and the dipole are unchecked. About a fifth of the library was added after this comparison: most of its magnets, ordered alloys and semimetals, every crystal of over 24 atoms, and those with Pr, Nd or a noble gas.", "properties": {"valence offset": {"bar": "missed, with a mean error in a change of 0.92 eV, against a bar of 0.35 and 1.76 for predicting no change", "least_change_taken_as_resolved": "0.95 eV"}, "conduction offset": {"bar": "missed, with a mean error in a change of 0.70 eV, against a bar of 0.35 and 1.42 for predicting no change", "least_change_taken_as_resolved": "0.95 eV"}}}, "known_limit": "Our DFT code often warns that a k-mesh, which is shifted off Γ, lacks the crystal's symmetry. For 107 bulk crystals with that warning, the HSE06 gaps were within 0.1 eV of VASP's. Its effect on the slabs is untested.", "warnings": ["Nothing tests how far the two crystals would react in time, or whether this interface could be grown. Other faces, endings or oxygen contents can give very different values."], "caution": "Some of these results are doubtful; see the notes after them.", "substrate": {"formula": "Ta3N5", "space_group": "Cmcm", "lattice_lengths_A": [3.874, 10.24, 10.272], "face": "(110)", "cells_in_the_ending": 1, "outer_planes_before_relaxing": "N₃, Ta₃ at 0.6 Å, N₂ at 0.9 Å, N₂ at 1.3 Å", "on_the_relaxed_bare_face": "each element's outermost atom lies at a depth of 0.0 Å for N and 0.5 Å for Ta", "hse06_gap_eV": 2.24, "r2scan_rvv10_gap_without_spin_orbit_coupling_eV": 1.58, "spin_orbit_coupling_included": true, "bare_ionisation_energy_eV": 6.24, "bare_electron_affinity_eV": 4.01}, "film": {"formula": "TiP2S6", "space_group": "Fdd2", "lattice_lengths_A": [7.633, 11.07, 21.064], "face": "(100)", "cells_in_the_ending": 1, "outer_planes_before_relaxing": "S₂, P at 1.2 Å, TiS₄ at 2.0 Å, P₂ at 3.0 Å (the cut goes through a plane of TiS₆, and leaves it partly filled, with S₂)", "on_the_relaxed_bare_face": "each element's outermost atom lies at a depth of 0.0 Å for S, 1.1 Å for P and 2.1 Å for Ti", "note": "The lattice lengths are the unstrained crystal's, and the bare levels the strained film's.", "hse06_gap_eV": 2.33, "r2scan_rvv10_gap_without_spin_orbit_coupling_eV": 1.57, "spin_orbit_coupling_included": false, "bare_ionisation_energy_eV": 7.0, "bare_electron_affinity_eV": 4.67}, "fit": "1 cell of TiP₂S₆(100) on 2 of Ta₃N₅(110), with [010] along [1-10], in 112.5 Å² and 314 atoms; the film is strained by −1.1% and −2.5% in the plane and +1.3% along its normal", "values": {"valence_offset_eV": -1.12, "conduction_offset_eV": -1.03, "work_of_separation_J_per_m2": 0.26, "shortest_distance_across_A": 2.74, "interface_dipole_eV": -0.37, "alignment": "staggered (type II), with the lower conduction edge in TiP₂S₆ and the higher valence edge in Ta₃N₅"}, "standard_errors": {}, "definitions": {"valence_offset_eV": "The film's valence edge less the substrate's.", "conduction_offset_eV": "The film's conduction edge less the substrate's.", "work_of_separation_J_per_m2": "The energy to part the interface into two relaxed slabs, with the film still strained.", "shortest_distance_across_A": "The shortest distance between an atom of the substrate and one of the film.", "interface_dipole_eV": "How far joining raises the film's levels against the substrate's, from where a common vacuum level puts them."}, "search": ["the learned potential PET-MAD, with D3's dispersion, relaxed 32 placings, and has a work of separation of 0.36 J/m² for this one", "Ta₃N₅ ends, before relaxing and in one cell of its face, in N₃, Ta₃ at 0.6 Å, N₂ at 0.9 Å, N₂ at 1.3 Å", "TiP₂S₆ ends, before relaxing and in one cell of its face, in S₂, P at 1.2 Å, TiS₄ at 2.0 Å, P₂ at 3.0 Å (the cut goes through a plane of TiS₆, and leaves it partly filled, with S₂)"], "other_endings": [], "bonding": "shortest distance across 2.74 Å (S–N, the film's atom first); contacts within 1.17 times their covalent radii and 0.7 Å of both atoms' shortest: S–Ta 2.7 per nm² at 2.84–2.90 Å", "structure": {"cell_A": [[-10.949, 0.0, 0.0], [-5.474, -10.272, 0.0], [0.0, 0.0, 60.48]], "symbols": "N N N Ta Ta Ta N N N N Ta Ta Ta N N N N N N Ta Ta Ta N N N N Ta Ta Ta N N N N N N Ta Ta Ta N N N N Ta Ta Ta N N N N N N Ta Ta Ta N N N N Ta Ta Ta N N N N N N Ta Ta Ta N N N N Ta Ta Ta N N N N N N Ta Ta Ta N N N N Ta Ta Ta N N N N N N Ta Ta Ta N N N N Ta Ta Ta N N N N N N Ta Ta Ta N N N N Ta Ta Ta N N N N N N Ta Ta Ta N N N N Ta Ta Ta N N N N N N Ta Ta Ta N N N N Ta Ta Ta N N N N N N Ta Ta Ta N N N N Ta Ta Ta N N N N N N Ta Ta Ta N N N N Ta Ta Ta N N N N N N Ta Ta Ta N N N N Ta Ta Ta N N N N N N Ta Ta Ta N N N N Ta Ta Ta N N N S S P S S Ti S S P P S S S Ti S S S P P S S S Ti S S S P P S S S Ti S S S P P S S S Ti S S S P P S S S Ti S S S P P S S S Ti S S S P P S S S Ti S S S P P S S S Ti S S S P P S S Ti S S P S S", "substrate_atoms": 224, "positions_from_the_learned_potential_A": [[-5.45, -0.76, 7.31], [-5.46, -4.37, 7.31], [-10.22, -7.7, 7.61], [-10.09, -2.57, 7.84], [-9.58, -5.77, 8.03], [-9.58, -9.63, 8.03], [-8.52, -1.26, 8.14], [-8.53, -3.87, 8.15], [-7.65, -9.06, 8.51], [-7.65, -6.35, 8.5], [-6.88, -4.51, 8.79], [-6.88, -0.62, 8.79], [-6.3, -7.7, 9.06], [-5.79, -2.57, 9.33], [-10.58, -9.52, 9.6], [-10.58, -5.89, 9.59], [-7.04, -0.76, 10.9], [-7.03, -4.37, 10.9], [-6.38, -7.7, 11.16], [-5.99, -2.57, 11.36], [-10.86, -5.75, 11.59], [-10.86, -9.67, 11.59], [-10.03, -1.23, 11.94], [-10.03, -3.91, 11.94], [-9.12, -9.05, 12.21], [-9.12, -6.36, 12.21], [-8.29, -4.52, 12.52], [-8.29, -0.62, 12.52], [-7.68, -7.7, 12.75], [-7.3, -2.57, 12.9], [-6.62, -9.52, 13.15], [-6.62, -5.89, 13.15], [-8.42, -0.76, 14.54], [-8.42, -4.38, 14.54], [-7.74, -7.7, 14.8], [-7.35, -2.57, 14.95], [-6.75, -5.75, 15.18], [-6.75, -9.66, 15.18], [-5.92, -1.22, 15.49], [-5.92, -3.91, 15.49], [-10.49, -9.05, 15.83], [-10.49, -6.36, 15.83], [-9.66, -4.52, 16.14], [-9.66, -0.62, 16.14], [-9.05, -7.7, 16.37], [-8.67, -2.57, 16.52], [-7.99, -9.52, 16.78], [-7.99, -5.89, 16.78], [-9.79, -0.76, 18.17], [-9.79, -4.38, 18.17], [-9.11, -7.7, 18.43], [-8.72, -2.57, 18.57], [-8.12, -5.75, 18.8], [-8.12, -9.66, 18.8], [-7.29, -1.22, 19.11], [-7.29, -3.91, 19.11], [-6.39, -9.05, 19.45], [-6.39, -6.36, 19.45], [-5.56, -4.52, 19.77], [-5.56, -0.62, 19.77], [-10.42, -7.7, 20.0], [-10.04, -2.57, 20.14], [-9.36, -9.52, 20.4], [-9.36, -5.89, 20.4], [-5.69, -0.76, 21.79], [-5.69, -4.38, 21.79], [-10.48, -7.7, 22.05], [-10.09, -2.57, 22.19], [-9.49, -5.75, 22.42], [-9.49, -9.66, 22.42], [-8.66, -1.22, 22.74], [-8.66, -3.91, 22.74], [-7.76, -9.05, 23.08], [-7.76, -6.36, 23.08], [-6.93, -4.52, 23.39], [-6.93, -0.62, 23.39], [-6.32, -7.7, 23.62], [-5.94, -2.57, 23.77], [-10.73, -9.52, 24.02], [-10.73, -5.89, 24.02], [-7.06, -0.76, 25.41], [-7.06, -4.38, 25.41], [-6.37, -7.7, 25.67], [-5.99, -2.57, 25.82], [-10.86, -5.75, 26.05], [-10.86, -9.66, 26.05], [-10.03, -1.22, 26.31], [-10.03, -3.91, 26.35], [-9.13, -9.04, 26.64], [-9.13, -6.35, 26.65], [-8.29, -4.51, 27.03], [-8.29, -0.61, 26.98], [-7.69, -7.68, 27.2], [-7.29, -2.58, 27.4], [-6.65, -9.5, 27.64], [-6.63, -5.89, 27.68], [-8.52, -0.77, 28.95], [-8.53, -4.38, 29.02], [-7.89, -7.71, 29.22], [-7.39, -2.57, 29.51], [-6.78, -5.74, 29.81], [-6.79, -9.63, 29.73], [-5.98, -1.22, 30.02], [-6.01, -3.93, 30.1], [-10.61, -9.02, 30.46], [-10.62, -6.37, 30.47], [-9.6, -4.51, 30.64], [-9.58, -0.65, 30.54], [-9.05, -7.72, 30.72], [-8.87, -2.54, 30.93], [-8.18, -9.5, 31.23], [-8.19, -5.93, 31.26], [-10.93, -0.76, 7.31], [-10.93, -4.37, 7.31], [-4.75, -7.7, 7.61], [-4.61, -2.57, 7.84], [-4.11, -5.77, 8.03], [-15.06, -9.63, 8.03], [-3.05, -1.26, 8.14], [-3.05, -3.87, 8.15], [-13.12, -9.06, 8.51], [-13.12, -6.35, 8.5], [-12.35, -4.51, 8.79], [-1.4, -0.62, 8.79], [-11.78, -7.7, 9.06], [-11.26, -2.57, 9.33], [-5.11, -9.52, 9.6], [-5.11, -5.89, 9.59], [-1.56, -0.76, 10.9], [-12.51, -4.37, 10.9], [-11.85, -7.7, 11.16], [-11.47, -2.57, 11.36], [-5.38, -5.75, 11.59], [-5.38, -9.67, 11.59], [-4.55, -1.23, 11.94], [-4.55, -3.91, 11.94], [-14.59, -9.05, 12.21], [-3.64, -6.36, 12.21], [-2.81, -4.52, 12.52], [-2.81, -0.62, 12.52], [-13.16, -7.7, 12.75], [-1.83, -2.57, 12.9], [-12.09, -9.52, 13.15], [-12.09, -5.89, 13.15], [-2.94, -0.76, 14.54], [-2.94, -4.38, 14.54], [-13.21, -7.7, 14.8], [-1.88, -2.57, 14.95], [-12.22, -5.75, 15.18], [-12.22, -9.66, 15.18], [-11.39, -1.22, 15.49], [-11.39, -3.91, 15.49], [-5.02, -9.05, 15.83], [-5.02, -6.36, 15.83], [-4.19, -4.52, 16.14], [-4.19, -0.62, 16.14], [-14.53, -7.7, 16.37], [-3.2, -2.57, 16.52], [-13.46, -9.52, 16.78], [-13.46, -5.89, 16.78], [-4.32, -0.76, 18.17], [-4.32, -4.38, 18.17], [-14.58, -7.7, 18.43], [-3.25, -2.57, 18.57], [-13.59, -5.75, 18.8], [-13.59, -9.66, 18.8], [-1.81, -1.22, 19.11], [-12.76, -3.91, 19.11], [-11.86, -9.05, 19.45], [-11.86, -6.36, 19.45], [-11.03, -4.52, 19.77], [-11.03, -0.62, 19.77], [-4.95, -7.7, 20.0], [-4.57, -2.57, 20.14], [-14.83, -9.52, 20.4], [-3.88, -5.89, 20.4], [-11.16, -0.76, 21.79], [-11.16, -4.38, 21.79], [-5.0, -7.7, 22.05], [-4.62, -2.57, 22.19], [-4.01, -5.75, 22.42], [-14.96, -9.66, 22.42], [-3.18, -1.22, 22.74], [-3.18, -3.91, 22.74], [-13.23, -9.05, 23.08], [-13.23, -6.36, 23.08], [-12.4, -4.52, 23.39], [-1.45, -0.62, 23.39], [-11.8, -7.7, 23.62], [-11.41, -2.57, 23.77], [-5.25, -9.52, 24.02], [-5.25, -5.89, 24.02], [-1.58, -0.76, 25.41], [-12.53, -4.38, 25.41], [-11.85, -7.7, 25.67], [-11.46, -2.57, 25.82], [-5.38, -5.75, 26.05], [-5.38, -9.66, 26.05], [-4.55, -1.22, 26.31], [-4.55, -3.92, 26.31], [-14.61, -9.04, 26.66], [-3.66, -6.37, 26.66], [-2.83, -4.53, 26.98], [-2.82, -0.6, 26.97], [-13.16, -7.71, 27.25], [-1.84, -2.57, 27.38], [-12.11, -9.51, 27.65], [-12.12, -5.9, 27.65], [-3.1, -0.74, 28.95], [-3.11, -4.38, 28.97], [-13.33, -7.7, 29.27], [-1.88, -2.58, 29.47], [-12.27, -5.77, 29.76], [-12.25, -9.67, 29.76], [-11.48, -1.2, 29.91], [-11.47, -3.93, 29.95], [-5.11, -9.01, 30.35], [-5.12, -6.4, 30.47], [-4.08, -4.48, 30.58], [-4.08, -0.65, 30.53], [-14.54, -7.7, 30.8], [-3.4, -2.56, 30.96], [-13.66, -9.59, 31.18], [-13.65, -5.87, 31.22], [-13.94, -8.61, 53.17], [-3.65, -5.22, 53.0], [-13.91, -7.01, 52.13], [-11.55, -3.21, 51.72], [-12.23, -6.42, 51.12], [-2.58, -4.42, 51.14], [-6.29, -7.01, 51.18], [-6.59, -10.18, 51.4], [-4.41, -6.95, 50.42], [-1.44, -1.73, 50.64], [-4.08, -5.18, 49.44], [-8.99, -8.49, 49.62], [-3.35, -2.28, 50.26], [-6.54, -8.66, 49.45], [-9.4, -1.81, 49.22], [-15.1, -8.54, 49.21], [-9.13, -5.18, 49.34], [-11.35, -1.75, 48.68], [-8.66, -6.92, 48.42], [-1.07, -0.11, 47.72], [-6.89, -3.36, 47.62], [-6.8, -7.08, 47.63], [-9.31, -3.56, 47.53], [-11.88, -7.03, 47.37], [-11.76, -3.41, 47.61], [-6.75, -0.04, 47.38], [-10.0, -6.9, 46.65], [-7.27, -1.77, 46.45], [-9.49, -5.18, 45.73], [-14.48, -8.49, 45.7], [-9.14, -1.92, 45.72], [-12.05, -8.69, 45.58], [-4.04, -1.93, 45.46], [-9.63, -8.48, 45.47], [-3.7, -5.18, 45.45], [-5.91, -1.77, 44.72], [-14.12, -6.9, 44.52], [-6.42, -0.04, 43.79], [-12.38, -3.34, 43.77], [-12.25, -7.06, 43.77], [-3.86, -3.55, 43.65], [-6.4, -7.06, 43.52], [-6.28, -3.35, 43.54], [-1.27, -0.04, 43.51], [-4.53, -6.9, 42.79], [-1.79, -1.77, 42.58], [-4.01, -5.18, 41.86], [-9.01, -8.49, 41.83], [-3.66, -1.92, 41.85], [-6.58, -8.69, 41.72], [-9.52, -1.93, 41.6], [-15.11, -8.48, 41.61], [-9.17, -5.18, 41.58], [-11.39, -1.77, 40.85], [-8.64, -6.9, 40.65], [-0.95, -0.04, 39.92], [-6.9, -3.34, 39.9], [-6.78, -7.06, 39.9], [-9.33, -3.55, 39.79], [-11.87, -7.06, 39.66], [-11.75, -3.35, 39.67], [-6.74, -0.04, 39.64], [-10.0, -6.9, 38.92], [-7.24, -1.77, 38.72], [-9.46, -5.19, 37.98], [-14.59, -8.84, 37.18], [-9.13, -1.88, 38.05], [-11.97, -8.72, 37.8], [-4.01, -2.05, 37.83], [-9.61, -8.51, 37.74], [-3.9, -5.49, 37.59], [-5.84, -1.81, 37.01], [-14.12, -6.99, 36.46], [-6.18, -0.07, 36.04], [-12.34, -3.71, 36.43], [-12.13, -7.02, 36.07], [-3.76, -3.61, 36.0], [-6.08, -7.64, 34.96], [-6.17, -3.35, 35.76], [-0.97, -0.33, 36.26], [-4.27, -6.85, 34.55], [-1.36, -2.08, 35.27], [-4.05, -4.95, 33.93], [-3.14, -1.96, 34.32], [-15.71, -9.75, 34.81], [-8.94, -1.53, 34.79], [-14.24, -8.24, 33.42], [-10.59, -2.25, 33.83], [-11.17, -0.53, 32.83], [-10.65, -4.1, 33.14]], "relaxed_positions_A": [[-5.45, -0.76, 7.31], [-5.46, -4.37, 7.31], [-10.22, -7.7, 7.61], [-10.09, -2.57, 7.84], [-9.58, -5.77, 8.03], [-9.58, -9.63, 8.03], [-8.52, -1.26, 8.14], [-8.53, -3.87, 8.15], [-7.65, -9.06, 8.51], [-7.65, -6.35, 8.5], [-6.88, -4.51, 8.79], [-6.88, -0.62, 8.79], [-6.3, -7.7, 9.06], [-5.79, -2.57, 9.33], [-10.58, -9.52, 9.6], [-10.58, -5.89, 9.59], [-7.04, -0.76, 10.9], [-7.03, -4.37, 10.9], [-6.38, -7.7, 11.16], [-5.99, -2.57, 11.36], [-10.86, -5.75, 11.59], [-10.86, -9.67, 11.59], [-10.03, -1.23, 11.94], [-10.03, -3.91, 11.94], [-9.12, -9.05, 12.21], [-9.12, -6.36, 12.21], [-8.29, -4.52, 12.52], [-8.29, -0.62, 12.52], [-7.68, -7.7, 12.75], [-7.3, -2.57, 12.9], [-6.62, -9.52, 13.15], [-6.62, -5.89, 13.15], [-8.42, -0.76, 14.54], [-8.42, -4.38, 14.54], [-7.74, -7.7, 14.8], [-7.35, -2.57, 14.95], [-6.75, -5.75, 15.18], [-6.75, -9.66, 15.18], [-5.92, -1.22, 15.49], [-5.92, -3.91, 15.49], [-10.49, -9.05, 15.83], [-10.49, -6.36, 15.83], [-9.66, -4.52, 16.14], [-9.66, -0.62, 16.14], [-9.05, -7.7, 16.37], [-8.67, -2.57, 16.52], [-7.99, -9.52, 16.78], [-7.99, -5.89, 16.78], [-9.79, -0.76, 18.17], [-9.79, -4.38, 18.17], [-9.11, -7.7, 18.43], [-8.72, -2.57, 18.57], [-8.12, -5.75, 18.8], [-8.12, -9.66, 18.8], [-7.29, -1.22, 19.11], [-7.29, -3.91, 19.11], [-6.39, -9.05, 19.45], [-6.39, -6.36, 19.45], [-5.56, -4.52, 19.77], [-5.56, -0.62, 19.77], [-10.42, -7.7, 20.0], [-10.04, -2.57, 20.14], [-9.36, -9.52, 20.4], [-9.36, -5.89, 20.4], [-5.69, -0.76, 21.79], [-5.69, -4.38, 21.79], [-10.48, -7.7, 22.05], [-10.09, -2.57, 22.19], [-9.49, -5.75, 22.42], [-9.49, -9.66, 22.42], [-8.66, -1.22, 22.74], [-8.66, -3.91, 22.74], [-7.76, -9.05, 23.08], [-7.76, -6.36, 23.08], [-6.93, -4.52, 23.39], [-6.93, -0.62, 23.39], [-6.32, -7.7, 23.62], [-5.94, -2.57, 23.77], [-10.73, -9.52, 24.02], [-10.73, -5.89, 24.02], [-7.06, -0.76, 25.41], [-7.06, -4.38, 25.41], [-6.37, -7.7, 25.67], [-5.99, -2.57, 25.82], [-10.86, -5.75, 26.05], [-10.86, -9.66, 26.05], [-10.03, -1.22, 26.33], [-10.03, -3.91, 26.36], [-9.12, -9.04, 26.64], [-9.12, -6.35, 26.66], [-8.29, -4.52, 27.0], [-8.3, -0.6, 26.97], [-7.69, -7.69, 27.2], [-7.3, -2.58, 27.41], [-6.63, -9.5, 27.66], [-6.63, -5.89, 27.68], [-8.5, -0.75, 28.96], [-8.53, -4.4, 29.02], [-7.88, -7.71, 29.22], [-7.36, -2.57, 29.5], [-6.77, -5.73, 29.78], [-6.76, -9.64, 29.72], [-5.99, -1.22, 30.06], [-6.0, -3.93, 30.09], [-10.57, -9.02, 30.38], [-10.58, -6.38, 30.43], [-9.57, -4.5, 30.61], [-9.56, -0.65, 30.52], [-9.01, -7.71, 30.74], [-8.85, -2.53, 30.92], [-8.16, -9.51, 31.26], [-8.17, -5.92, 31.28], [-10.93, -0.76, 7.31], [-10.93, -4.37, 7.31], [-4.75, -7.7, 7.61], [-4.61, -2.57, 7.84], [-4.11, -5.77, 8.03], [-15.06, -9.63, 8.03], [-3.05, -1.26, 8.14], [-3.05, -3.87, 8.15], [-13.12, -9.06, 8.51], [-13.12, -6.35, 8.5], [-12.35, -4.51, 8.79], [-1.4, -0.62, 8.79], [-11.78, -7.7, 9.06], [-11.26, -2.57, 9.33], [-5.11, -9.52, 9.6], [-5.11, -5.89, 9.59], [-1.56, -0.76, 10.9], [-12.51, -4.37, 10.9], [-11.85, -7.7, 11.16], [-11.47, -2.57, 11.36], [-5.38, -5.75, 11.59], [-5.38, -9.67, 11.59], [-4.55, -1.23, 11.94], [-4.55, -3.91, 11.94], [-14.59, -9.05, 12.21], [-3.64, -6.36, 12.21], [-2.81, -4.52, 12.52], [-2.81, -0.62, 12.52], [-13.16, -7.7, 12.75], [-1.83, -2.57, 12.9], [-12.09, -9.52, 13.15], [-12.09, -5.89, 13.15], [-2.94, -0.76, 14.54], [-2.94, -4.38, 14.54], [-13.21, -7.7, 14.8], [-1.88, -2.57, 14.95], [-12.22, -5.75, 15.18], [-12.22, -9.66, 15.18], [-11.39, -1.22, 15.49], [-11.39, -3.91, 15.49], [-5.02, -9.05, 15.83], [-5.02, -6.36, 15.83], [-4.19, -4.52, 16.14], [-4.19, -0.62, 16.14], [-14.53, -7.7, 16.37], [-3.2, -2.57, 16.52], [-13.46, -9.52, 16.78], [-13.46, -5.89, 16.78], [-4.32, -0.76, 18.17], [-4.32, -4.38, 18.17], [-14.58, -7.7, 18.43], [-3.25, -2.57, 18.57], [-13.59, -5.75, 18.8], [-13.59, -9.66, 18.8], [-1.81, -1.22, 19.11], [-12.76, -3.91, 19.11], [-11.86, -9.05, 19.45], [-11.86, -6.36, 19.45], [-11.03, -4.52, 19.77], [-11.03, -0.62, 19.77], [-4.95, -7.7, 20.0], [-4.57, -2.57, 20.14], [-14.83, -9.52, 20.4], [-3.88, -5.89, 20.4], [-11.16, -0.76, 21.79], [-11.16, -4.38, 21.79], [-5.0, -7.7, 22.05], [-4.62, -2.57, 22.19], [-4.01, -5.75, 22.42], [-14.96, -9.66, 22.42], [-3.18, -1.22, 22.74], [-3.18, -3.91, 22.74], [-13.23, -9.05, 23.08], [-13.23, -6.36, 23.08], [-12.4, -4.52, 23.39], [-1.45, -0.62, 23.39], [-11.8, -7.7, 23.62], [-11.41, -2.57, 23.77], [-5.25, -9.52, 24.02], [-5.25, -5.89, 24.02], [-1.58, -0.76, 25.41], [-12.53, -4.38, 25.41], [-11.85, -7.7, 25.67], [-11.46, -2.57, 25.82], [-5.38, -5.75, 26.05], [-5.38, -9.66, 26.05], [-4.56, -1.22, 26.33], [-4.55, -3.91, 26.33], [-14.6, -9.05, 26.66], [-3.65, -6.36, 26.65], [-2.82, -4.54, 26.97], [-2.83, -0.6, 26.96], [-13.16, -7.71, 27.23], [-1.85, -2.57, 27.4], [-12.1, -9.51, 27.67], [-12.1, -5.9, 27.67], [-3.07, -0.73, 28.96], [-3.08, -4.4, 28.97], [-13.34, -7.7, 29.24], [-1.88, -2.58, 29.46], [-12.23, -5.75, 29.76], [-12.23, -9.68, 29.75], [-11.46, -1.2, 29.91], [-11.47, -3.92, 30.0], [-5.12, -9.01, 30.39], [-5.09, -6.39, 30.38], [-4.07, -4.5, 30.55], [-4.07, -0.64, 30.53], [-14.5, -7.7, 30.77], [-3.37, -2.56, 30.94], [-13.65, -9.56, 31.22], [-13.64, -5.9, 31.26], [-13.93, -8.6, 53.31], [-3.63, -5.21, 53.14], [-13.89, -7.01, 52.27], [-11.54, -3.21, 51.86], [-12.22, -6.42, 51.25], [-2.57, -4.41, 51.27], [-6.27, -7.0, 51.32], [-6.57, -10.18, 51.53], [-4.4, -6.95, 50.56], [-1.43, -1.73, 50.78], [-4.06, -5.18, 49.58], [-8.98, -8.48, 49.76], [-3.33, -2.28, 50.39], [-6.53, -8.66, 49.59], [-9.38, -1.81, 49.36], [-15.08, -8.54, 49.35], [-9.11, -5.17, 49.47], [-11.33, -1.75, 48.82], [-8.64, -6.91, 48.55], [-1.06, -0.11, 47.85], [-6.87, -3.36, 47.76], [-6.79, -7.07, 47.77], [-9.29, -3.56, 47.67], [-11.86, -7.03, 47.51], [-11.74, -3.4, 47.75], [-6.73, -0.04, 47.52], [-9.98, -6.9, 46.79], [-7.25, -1.76, 46.59], [-9.47, -5.18, 45.86], [-14.47, -8.49, 45.83], [-9.12, -1.92, 45.85], [-12.04, -8.68, 45.72], [-4.03, -1.92, 45.6], [-9.62, -8.48, 45.61], [-3.68, -5.18, 45.58], [-5.9, -1.76, 44.85], [-14.1, -6.9, 44.66], [-6.41, -0.04, 43.92], [-12.36, -3.34, 43.9], [-12.24, -7.06, 43.91], [-3.84, -3.55, 43.79], [-6.38, -7.06, 43.66], [-6.26, -3.34, 43.67], [-1.25, -0.04, 43.65], [-4.51, -6.9, 42.92], [-1.78, -1.76, 42.72], [-4.0, -5.18, 41.99], [-8.99, -8.49, 41.97], [-3.65, -1.92, 41.98], [-6.56, -8.68, 41.85], [-9.5, -1.92, 41.73], [-15.09, -8.48, 41.74], [-9.15, -5.18, 41.72], [-11.37, -1.76, 40.99], [-8.63, -6.9, 40.79], [-0.94, -0.04, 40.06], [-6.89, -3.34, 40.03], [-6.76, -7.06, 40.04], [-9.32, -3.55, 39.92], [-11.86, -7.06, 39.79], [-11.74, -3.34, 39.81], [-6.73, -0.04, 39.78], [-9.98, -6.9, 39.06], [-7.23, -1.76, 38.84], [-9.47, -5.17, 38.13], [-14.51, -8.72, 37.67], [-9.12, -1.91, 38.15], [-12.03, -8.68, 37.95], [-4.0, -2.02, 37.91], [-9.62, -8.48, 37.86], [-3.91, -5.41, 37.74], [-5.84, -1.79, 37.11], [-14.15, -6.98, 36.7], [-6.22, -0.03, 36.17], [-12.35, -3.7, 36.59], [-12.17, -7.0, 36.22], [-3.76, -3.61, 36.08], [-6.1, -7.71, 35.12], [-6.16, -3.32, 35.85], [-0.97, -0.3, 36.24], [-4.28, -6.93, 34.76], [-1.34, -2.12, 35.36], [-4.0, -5.05, 34.11], [-3.11, -2.05, 34.37], [-15.9, -9.82, 34.54], [-8.99, -1.46, 34.75], [-14.26, -8.31, 33.58], [-10.62, -2.33, 33.88], [-11.38, -0.7, 32.77], [-10.62, -4.18, 33.23]], "largest_force_eV_per_A": 0.023}, "notes_on_the_results": {"warnings": ["TiP₂S₆'s bare levels, and so the dipole, are those of its partly filled plane, and may be far from a real surface's. So may the line-up, where the crystals hardly bond.", "The joined cell has rearranged, moving an atom of Ti in TiP₂S₆ by 2.0 Å, and another search could end elsewhere.", "Alone, the slab of TiP₂S₆ has rearranged, moving an atom of Ti by 1.6 Å, much as in the joined cell. Its bare levels are that slab's, and the work is measured against it."]}, "run_times": ["structure search with the learned potential PET-MAD and D3 (314 atoms): 778 s on 16 vCPUs (AMD EPYC).", "r²SCAN+rVV10 potentials and edges of a bulk crystal in our DFT code, 2 runs (16 to 18 atoms): 6 to 48 s each on 16 vCPUs (AMD EPYC, Intel Xeon).", "HSE06 band edges of a bulk crystal in our DFT code, 2 runs (16 to 18 atoms): 13 to 22 s each on 16 vCPUs (AMD EPYC).", "r²SCAN+rVV10 relaxation of a slab in our DFT code, 3 runs (90 to 314 atoms): 92 to 1,359 s each on 16 vCPUs (AMD EPYC, Intel Xeon).", "r²SCAN+rVV10 single point of a slab in our DFT code, 3 runs (90 to 314 atoms): 29 to 317 s each on 16 vCPUs (AMD EPYC, Intel Xeon)."]}